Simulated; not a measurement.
{"series": "Selective deposition: RuCpEt(CO)₂ [dicarbonyl(cyclopentadienyl)(ethyl)ruthenium] on a layer of Hacac [acetylacetone (enol)] on each surface", "what_changes": "the surface", "about": "These values are gathered from the members' own records, and the series may have further members that aren't given here. A pair of members is compared in the methods that have both. The methods disagree on it if two put it in opposite orders, each by more than any stated margin, and it's otherwise too close to tell if one is within that margin. Signs are counted likewise. A percentage is null where the mean size is within the margin. Agreement between methods doesn't show that they're right.", "quantities": [{"quantity": "the whole precursor's adsorption energy on the full layer, in eV", "methods_and_checks": ["Plane-wave PAW DFT on slabs in the DFT code. Learned potentials proposed the structures, r²SCAN+rVV10 converged them, and any other method is a single point on those. Energies have no zero-point terms. Each member has the fastest of its searched reactions, by transition-state theory at 250 °C and 10 Pa, so the sort can change along the series. A product can fall back until its by-product leaves, or until a further step uses it up, which is assumed to take a second. An H atom that splits off an arriving molecule on a metal is assumed not to return. The layer is one packing in a small periodic cell, on an ideal slab, and a missing molecule repeats in every cell. A real layer has a range of gaps, and boundaries and dirt, and can spread aside to make room. A co-reactant can also change it, as by hydrolysing a silane's remaining ligands. So these numbers don't say whether a real film grows. No barrier in a layer has been checked against a measurement. Forty cases on layers were searched again, from another seed and with twice the effort. In r²SCAN+rVV10, 76 bound states moved by 0.06 eV on average (5% of the binding), and three were lower by 0.2 to 0.9 eV. 126 reactions' tops moved by 0.15 eV (13% of their mean distance from the gas's level): 12 were lower by 0.2 to 1.3 eV, and 14 higher by 0.2 to 1.0. So the fastest rate at 250 °C moved over a hundredfold on 17 of 75 faces. Both searches share their potentials and their rules for sites, and can miss the same path. These are calculated steps on ideal slabs, and no forecast of whether or where a film grows, even where the methods agree. A rule that we built on such steps called 22 of 50 published cases of selective deposition rightly (44%), where always saying “no selectivity” gets 25."], "members": [{"member": "amorphous Si₃N₄ with 4.3 NH₂ and 4.3 NH per nm²", "r²SCAN+rVV10": -0.67, "rev-vdW-DF2": -0.58, "optB88-vdW": -0.83, "HSE06-D3(BJ)": -0.66}, {"member": "bare Ru(0001)", "r²SCAN+rVV10": -0.81, "rev-vdW-DF2": -0.69, "optB88-vdW": -0.94}]}, {"quantity": "the energy of the fastest reaction's top on the full layer, from the reactants, in eV", "methods_and_checks": ["Plane-wave PAW DFT on slabs in the DFT code. Learned potentials proposed the structures, r²SCAN+rVV10 converged them, and any other method is a single point on those. Energies have no zero-point terms. Each member has the fastest of its searched reactions, by transition-state theory at 250 °C and 10 Pa, so the sort can change along the series. A product can fall back until its by-product leaves, or until a further step uses it up, which is assumed to take a second. An H atom that splits off an arriving molecule on a metal is assumed not to return. The layer is one packing in a small periodic cell, on an ideal slab, and a missing molecule repeats in every cell. A real layer has a range of gaps, and boundaries and dirt, and can spread aside to make room. A co-reactant can also change it, as by hydrolysing a silane's remaining ligands. So these numbers don't say whether a real film grows. No barrier in a layer has been checked against a measurement. Forty cases on layers were searched again, from another seed and with twice the effort. In r²SCAN+rVV10, 76 bound states moved by 0.06 eV on average (5% of the binding), and three were lower by 0.2 to 0.9 eV. 126 reactions' tops moved by 0.15 eV (13% of their mean distance from the gas's level): 12 were lower by 0.2 to 1.3 eV, and 14 higher by 0.2 to 1.0. So the fastest rate at 250 °C moved over a hundredfold on 17 of 75 faces. Both searches share their potentials and their rules for sites, and can miss the same path. These are calculated steps on ideal slabs, and no forecast of whether or where a film grows, even where the methods agree. A rule that we built on such steps called 22 of 50 published cases of selective deposition rightly (44%), where always saying “no selectivity” gets 25."], "members": [{"member": "amorphous Si₃N₄ with 4.3 NH₂ and 4.3 NH per nm²", "note": "[C₅H₇O₂]* + RuCpEt(CO)₂ → [C₅H₇O₂]Ru(C₅H₅)Et(CO)* + CO, where the inhibitor's group is in square brackets.", "r²SCAN+rVV10": 1.58, "rev-vdW-DF2": 1.59, "optB88-vdW": 1.3, "HSE06-D3(BJ)": 1.75}, {"member": "bare Ru(0001)", "note": "RuCpEt(CO)₂ → C₉H₉O₂Ru* + H*, by C–H scission. Somewhere on its path inhibitors have moved across the face, with no barrier calculated for that.", "r²SCAN+rVV10": 0.65, "rev-vdW-DF2": 0.66, "optB88-vdW": 0.35}]}, {"quantity": "the whole precursor's adsorption energy on the layer with one molecule missing, in eV", "methods_and_checks": ["Plane-wave PAW DFT on slabs in the DFT code. Learned potentials proposed the structures, r²SCAN+rVV10 converged them, and any other method is a single point on those. Energies have no zero-point terms. Each member has the fastest of its searched reactions, by transition-state theory at 250 °C and 10 Pa, so the sort can change along the series. A product can fall back until its by-product leaves, or until a further step uses it up, which is assumed to take a second. An H atom that splits off an arriving molecule on a metal is assumed not to return. The layer is one packing in a small periodic cell, on an ideal slab, and a missing molecule repeats in every cell. A real layer has a range of gaps, and boundaries and dirt, and can spread aside to make room. A co-reactant can also change it, as by hydrolysing a silane's remaining ligands. So these numbers don't say whether a real film grows. No barrier in a layer has been checked against a measurement. Forty cases on layers were searched again, from another seed and with twice the effort. In r²SCAN+rVV10, 76 bound states moved by 0.06 eV on average (5% of the binding), and three were lower by 0.2 to 0.9 eV. 126 reactions' tops moved by 0.15 eV (13% of their mean distance from the gas's level): 12 were lower by 0.2 to 1.3 eV, and 14 higher by 0.2 to 1.0. So the fastest rate at 250 °C moved over a hundredfold on 17 of 75 faces. Both searches share their potentials and their rules for sites, and can miss the same path. These are calculated steps on ideal slabs, and no forecast of whether or where a film grows, even where the methods agree. A rule that we built on such steps called 22 of 50 published cases of selective deposition rightly (44%), where always saying “no selectivity” gets 25."], "members": [{"member": "amorphous Si₃N₄ with 4.3 NH₂ and 4.3 NH per nm²", "r²SCAN+rVV10": -0.85, "rev-vdW-DF2": -0.78, "optB88-vdW": -1.14, "HSE06-D3(BJ)": -0.79, "ωB97M-V": -0.93}, {"member": "bare Ru(0001)", "note": "It binds more strongly beyond a barrier to its entry.", "r²SCAN+rVV10": -0.92, "rev-vdW-DF2": -0.75, "optB88-vdW": -0.99}]}, {"quantity": "the energy of the fastest reaction's top on the layer with one molecule missing, from the reactants, in eV", "methods_and_checks": ["Plane-wave PAW DFT on slabs in the DFT code. Learned potentials proposed the structures, r²SCAN+rVV10 converged them, and any other method is a single point on those. Energies have no zero-point terms. Each member has the fastest of its searched reactions, by transition-state theory at 250 °C and 10 Pa, so the sort can change along the series. A product can fall back until its by-product leaves, or until a further step uses it up, which is assumed to take a second. An H atom that splits off an arriving molecule on a metal is assumed not to return. The layer is one packing in a small periodic cell, on an ideal slab, and a missing molecule repeats in every cell. A real layer has a range of gaps, and boundaries and dirt, and can spread aside to make room. A co-reactant can also change it, as by hydrolysing a silane's remaining ligands. So these numbers don't say whether a real film grows. No barrier in a layer has been checked against a measurement. Forty cases on layers were searched again, from another seed and with twice the effort. In r²SCAN+rVV10, 76 bound states moved by 0.06 eV on average (5% of the binding), and three were lower by 0.2 to 0.9 eV. 126 reactions' tops moved by 0.15 eV (13% of their mean distance from the gas's level): 12 were lower by 0.2 to 1.3 eV, and 14 higher by 0.2 to 1.0. So the fastest rate at 250 °C moved over a hundredfold on 17 of 75 faces. Both searches share their potentials and their rules for sites, and can miss the same path. These are calculated steps on ideal slabs, and no forecast of whether or where a film grows, even where the methods agree. A rule that we built on such steps called 22 of 50 published cases of selective deposition rightly (44%), where always saying “no selectivity” gets 25."], "members": [{"member": "amorphous Si₃N₄ with 4.3 NH₂ and 4.3 NH per nm²", "note": "[C₅H₇O₂]* + RuCpEt(CO)₂ → [C₅H₇O₂]Ru(C₅H₅)Et(CO)* + CO, where the inhibitor's group is in square brackets.", "r²SCAN+rVV10": 1.54, "rev-vdW-DF2": 1.58, "optB88-vdW": 1.33, "HSE06-D3(BJ)": 1.61, "ωB97M-V": 1.37}, {"member": "bare Ru(0001)", "note": "RuCpEt(CO)₂ → C₉H₉O₂Ru* + H*, by C–H scission.", "r²SCAN+rVV10": -0.84, "rev-vdW-DF2": -0.31, "optB88-vdW": -0.29}]}]}